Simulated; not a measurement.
{"material": "P2₁/c XeF₄(10-2) on P2₁/c La₂Si₂O₇(011)", "family": "junctions of semiconductors and insulators", "design": {"substrate": "La2Si2O7", "film": "XeF4", "fit": 1}, "method": "One abrupt interface between two stoichiometric slabs in vacuum, at 0 K, with the film strained to the substrate. Indices are on the axes of each space group's standard setting. Each crystal was relaxed beforehand in r²SCAN+rVV10 in VASP. The learned potential PET-MAD ranked its faces and endings, and with D3 chose the arrangement, and but for magnetic metals and some other magnets set the film's thinning and inner displacements and each slab's far face, which DFT holds as they are. r²SCAN+rVV10 in our DFT code (PAW, 480 eV, dipole correction) relaxed up to 6 Å on each side of the interface, and the same atoms of each slab alone, for up to three pairs of endings. The values are those of the pair with the highest work of separation less the cost of its two cuts, which is the potential's less what the bare slabs gain in DFT. Band edges are those of the unstrained bulk crystals in HSE06, plus any spin–orbit shift from r²SCAN in VASP, lined up by the atoms' potentials in each slab's middle, and followed to the interface along any field there.", "check_against_measurements": {"summary": "The valence offsets were compared with published measurements on 103 pairs, whatever face was measured, and the conduction offsets on 40, many of them derived from measured gaps. They were 0.91 and 0.93 eV off (root mean square). Half of the valence offsets were within 0.38 eV, but 19 missed by over 1 eV, and the worst by 3.9 eV. Sorted afterwards, those with a face that is said to be made neutral by a partly filled plane, or with a warning of a field, did no better than predicting no change, and those with a gap of over 6 eV were about 1.2 eV off. The work and the dipole are unchecked. About a fifth of the library was added after this comparison: most of its magnets, ordered alloys and semimetals, every crystal of over 24 atoms, and those with Pr, Nd or a noble gas.", "properties": {"valence offset": {"bar": "missed, with a mean error in a change of 0.92 eV, against a bar of 0.35 and 1.76 for predicting no change", "least_change_taken_as_resolved": "0.95 eV"}, "conduction offset": {"bar": "missed, with a mean error in a change of 0.70 eV, against a bar of 0.35 and 1.42 for predicting no change", "least_change_taken_as_resolved": "0.95 eV"}}}, "warnings": ["Only those faces of La₂Si₂O₇ that have small cells were tried, so it may have one of lower energy.", "Nothing tests how far the two crystals would react in time, or whether this interface could be grown. Other faces, endings or oxygen contents can give very different values."], "caution": "Some of these results are doubtful; see the notes after them.", "substrate": {"formula": "La2Si2O7", "space_group": "P2_1/c", "lattice_lengths_A": [5.424, 8.746, 14.177], "face": "(011)", "cells_in_the_ending": 1, "outer_planes_before_relaxing": "La, La at 0.4 Å, O₂ at 0.9 Å, O₃ at 1.4 Å (the cut goes through a plane of La₂O, and leaves it partly filled, with La)", "on_the_relaxed_bare_face": "each element's outermost atom lies at a depth of 0.0 Å for La, 0.2 Å for O and 1.2 Å for Si", "hse06_gap_eV": 6.95, "r2scan_rvv10_gap_without_spin_orbit_coupling_eV": 5.57, "spin_orbit_coupling_included": true, "bare_ionisation_energy_eV": 5.21, "bare_electron_affinity_eV": -1.74}, "film": {"formula": "XeF4", "space_group": "P2_1/c", "lattice_lengths_A": [4.811, 5.646, 6.76], "face": "(10-2)", "cells_in_the_ending": 1, "outer_planes_before_relaxing": "F₂, F₂ at 1.4 Å, Xe₂ at 1.9 Å, F₂ at 2.3 Å", "on_the_relaxed_bare_face": "each element's outermost atom lies at a depth of 0.0 Å for F and 1.9 Å for Xe", "note": "The lattice lengths are the unstrained crystal's, and the bare levels the strained film's.", "hse06_gap_eV": 4.65, "r2scan_rvv10_gap_without_spin_orbit_coupling_eV": 3.49, "spin_orbit_coupling_included": true, "bare_ionisation_energy_eV": 9.93, "bare_electron_affinity_eV": 5.29}, "fit": "2 cells of XeF₄(10-2) on 1 of La₂Si₂O₇(011), with [010] along [100], in 85.6 Å² and 252 atoms; the film is strained by −3.4% and −4.1% in the plane and +3.6% along its normal", "values": {"valence_offset_eV": -1.69, "conduction_offset_eV": -3.99, "work_of_separation_J_per_m2": 0.86, "shortest_distance_across_A": 2.23, "interface_dipole_eV": 3.03, "alignment": "staggered (type II), with the lower conduction edge in XeF₄ and the higher valence edge in La₂Si₂O₇"}, "standard_errors": {}, "definitions": {"valence_offset_eV": "The film's valence edge less the substrate's.", "conduction_offset_eV": "The film's conduction edge less the substrate's.", "work_of_separation_J_per_m2": "The energy to part the interface into two relaxed slabs, with the film still strained.", "shortest_distance_across_A": "The shortest distance between an atom of the substrate and one of the film.", "interface_dipole_eV": "How far joining raises the film's levels against the substrate's, from where a common vacuum level puts them."}, "search": ["the learned potential PET-MAD, with D3's dispersion, relaxed 32 placings, and has a work of separation of 1.36 J/m² for this one", "La₂Si₂O₇ ends, before relaxing and in one cell of its face, in La, La at 0.4 Å, O₂ at 0.9 Å, O₃ at 1.4 Å (the cut goes through a plane of La₂O, and leaves it partly filled, with La)", "XeF₄ ends, before relaxing and in one cell of its face, in F₂, F₂ at 1.4 Å, Xe₂ at 1.9 Å, F₂ at 2.3 Å"], "other_endings": [], "bonding": "shortest distance across 2.23 Å (F–La, the film's atom first); contacts within 1.17 times their covalent radii and 0.7 Å of both atoms' shortest: F–La 5.8 per nm² at 2.23–2.80 Å", "structure": {"cell_A": [[5.424, 0.0, 0.0], [-0.094, 15.782, 0.0], [0.0, 0.0, 57.6]], "symbols": "La La O O O O O La O Si O O Si O Si Si O O O La O O O O La O O O Si Si O Si O O Si O La O O O O O La La La La O O O O O La O Si O O Si O Si Si O O O La O O O O La O O O Si Si O Si O O Si O La O O O O O La La La La O O O O O La O Si O O Si O Si Si O O O La O O O O La O O O Si Si O Si O O Si O La O O O O O La La F F F F Xe Xe F F F F F F F F Xe Xe F F F F F F F F Xe Xe F F F F F F F F Xe Xe F F F F F F F F Xe Xe F F F F F F F F Xe Xe F F F F F F F F Xe Xe F F F F F F F F Xe Xe F F F F F F F F Xe Xe F F F F F F F F Xe Xe F F F F F F F F Xe Xe F F F F F F F F Xe Xe F F F F", "substrate_atoms": 132, "positions_from_the_learned_potential_A": [[4.16, 8.81, 6.61], [4.36, 2.79, 6.82], [2.6, 10.46, 6.83], [-0.06, 10.71, 7.19], [1.25, 2.45, 7.05], [4.0, 0.8, 7.43], [0.51, 7.66, 7.27], [3.93, 12.67, 7.82], [2.92, 4.25, 8.02], [1.4, 10.67, 7.92], [3.04, 7.55, 8.14], [0.16, 4.46, 8.09], [1.49, 3.54, 8.22], [5.3, 14.54, 8.5], [1.48, 7.85, 8.56], [4.06, 15.57, 8.68], [1.75, 12.05, 8.66], [2.79, 14.56, 8.81], [1.4, 9.43, 8.99], [4.2, 5.78, 9.47], [1.45, 2.93, 9.77], [1.0, 6.94, 9.8], [4.53, 12.32, 9.91], [4.27, 0.71, 10.03], [1.28, 13.65, 10.4], [3.96, 10.02, 10.98], [2.75, 4.85, 11.15], [3.74, 7.36, 11.24], [1.52, 3.78, 11.15], [4.14, 11.61, 11.3], [0.16, 4.64, 11.43], [4.21, 0.27, 11.58], [-0.08, 15.01, 11.93], [2.79, 12.22, 11.96], [3.97, 8.76, 11.97], [2.75, 15.26, 12.01], [1.4, 6.82, 12.13], [-0.04, 11.92, 12.29], [1.87, 2.88, 12.44], [4.5, 1.54, 12.53], [5.34, 8.67, 12.87], [2.75, 8.84, 13.08], [4.08, 3.81, 13.27], [1.36, 0.88, 13.43], [4.07, 13.66, 13.7], [1.35, 10.73, 13.86], [2.68, 5.7, 14.05], [0.09, 5.87, 14.26], [0.93, 13.0, 14.6], [3.55, 11.66, 14.69], [0.04, 2.62, 14.84], [4.02, 7.72, 15.0], [2.58, 15.06, 15.12], [1.45, 5.78, 15.16], [2.63, 2.32, 15.17], [-0.01, 15.32, 15.2], [1.21, 14.27, 15.55], [5.3, 9.88, 15.66], [1.28, 2.92, 15.85], [3.94, 10.74, 15.95], [1.74, 7.15, 15.96], [2.71, 9.69, 16.06], [1.45, 4.51, 16.16], [4.11, 0.99, 16.64], [1.22, 13.83, 17.11], [0.89, 2.11, 17.18], [4.54, 7.59, 17.23], [4.11, 11.64, 17.3], [1.32, 8.71, 17.77], [3.98, 5.18, 18.25], [2.71, 0.0, 18.35], [3.69, 2.54, 18.45], [1.39, 14.73, 18.46], [4.15, 6.77, 18.56], [0.03, 15.59, 18.75], [4.12, 11.21, 18.86], [5.34, 10.16, 19.21], [2.79, 7.38, 19.24], [3.97, 3.91, 19.25], [2.75, 10.42, 19.29], [1.4, 1.97, 19.41], [5.38, 7.08, 19.57], [1.78, 13.81, 19.72], [4.4, 12.47, 19.81], [5.34, 3.82, 20.15], [2.75, 3.99, 20.36], [3.98, 14.75, 20.55], [1.26, 11.81, 20.71], [4.07, 8.82, 20.98], [1.35, 5.88, 21.14], [2.68, 0.85, 21.33], [0.09, 1.02, 21.54], [0.93, 8.15, 21.88], [3.55, 6.81, 21.97], [-0.05, 13.55, 22.12], [4.02, 2.88, 22.28], [2.58, 10.21, 22.4], [1.45, 0.94, 22.44], [2.55, 13.27, 22.34], [-0.0, 10.47, 22.35], [1.21, 9.43, 22.82], [5.27, 5.05, 22.85], [1.23, 13.85, 23.09], [3.91, 5.88, 23.24], [1.68, 2.34, 23.15], [2.68, 4.83, 23.23], [1.39, 15.44, 23.4], [4.11, 11.8, 24.1], [1.08, 9.06, 24.37], [0.89, 13.06, 24.43], [4.42, 2.79, 24.47], [4.05, 6.74, 24.6], [1.29, 3.83, 25.15], [4.11, 0.34, 25.4], [2.58, 10.89, 25.6], [3.65, 13.49, 25.58], [1.29, 9.9, 25.77], [4.14, 1.93, 25.82], [0.07, 10.97, 25.93], [3.97, 6.16, 26.16], [5.25, 5.19, 26.32], [2.7, 2.3, 26.46], [4.02, 14.83, 26.41], [2.51, 5.5, 26.33], [1.51, 12.9, 26.65], [-0.0, 2.21, 26.75], [1.46, 8.87, 26.97], [4.17, 7.25, 27.32], [0.04, 14.74, 27.13], [2.78, 14.93, 27.45], [1.14, 6.87, 27.94], [1.44, 0.92, 27.98], [1.65, 14.32, 50.99], [4.32, 10.34, 50.98], [4.3, 12.74, 49.57], [1.77, 0.92, 49.56], [1.64, 14.77, 49.08], [4.36, 10.81, 49.08], [4.47, 0.99, 48.67], [1.59, 12.83, 48.69], [1.69, 10.38, 47.29], [4.37, 14.31, 47.29], [1.64, 15.21, 47.14], [4.41, 11.26, 47.14], [4.07, 0.87, 45.82], [2.04, 12.71, 45.82], [1.65, 10.83, 45.35], [4.38, 14.77, 45.36], [4.78, 12.89, 44.91], [1.33, 1.05, 44.92], [1.75, 14.44, 43.68], [4.32, 10.5, 43.69], [1.58, 11.26, 43.41], [4.44, 15.21, 43.42], [3.59, 12.9, 42.33], [2.51, 1.07, 42.34], [1.66, 15.12, 41.82], [4.39, 11.17, 41.83], [5.18, 9.45, 41.32], [0.89, 13.38, 41.31], [1.77, 11.08, 40.24], [4.29, 15.04, 40.25], [1.64, 0.02, 39.97], [4.46, 11.86, 39.97], [3.61, 9.55, 38.89], [2.44, 13.5, 38.9], [1.68, 11.76, 38.38], [4.36, 15.71, 38.39], [5.15, 13.98, 37.87], [0.91, 10.02, 37.86], [1.74, 15.62, 36.79], [4.31, 11.68, 36.8], [1.57, 12.44, 36.52], [4.53, 0.61, 36.53], [3.97, 14.0, 35.3], [2.06, 10.06, 35.29], [1.74, 0.29, 34.86], [4.36, 12.11, 34.87], [4.74, 10.23, 34.38], [1.27, 14.2, 34.36], [1.69, 11.71, 33.1], [4.22, 15.5, 33.01], [1.66, 0.76, 32.93], [4.38, 12.57, 32.92], [4.47, 10.19, 31.54], [1.59, 14.05, 31.47], [1.7, 12.1, 31.18], [4.32, 0.23, 31.12], [4.29, 14.1, 30.55], [1.82, 10.18, 30.77], [1.72, 12.41, 29.14], [5.1, 9.01, 29.21], [1.69, 6.43, 50.99], [4.36, 2.45, 50.98], [4.35, 4.85, 49.57], [1.73, 8.81, 49.56], [1.68, 6.88, 49.08], [4.4, 2.92, 49.08], [4.43, 8.88, 48.67], [1.64, 4.94, 48.69], [1.73, 2.49, 47.29], [4.42, 6.42, 47.29], [1.68, 7.31, 47.14], [4.46, 3.37, 47.14], [4.03, 8.76, 45.82], [2.08, 4.82, 45.82], [1.69, 2.94, 45.35], [4.43, 6.88, 45.36], [4.82, 5.0, 44.91], [1.28, 8.94, 44.92], [1.8, 6.55, 43.68], [4.37, 2.61, 43.69], [1.62, 3.37, 43.41], [4.49, 7.32, 43.42], [3.64, 5.01, 42.33], [2.46, 8.96, 42.34], [1.7, 7.23, 41.82], [4.44, 3.28, 41.83], [5.22, 1.55, 41.32], [0.94, 5.49, 41.31], [1.82, 3.19, 40.24], [4.34, 7.15, 40.25], [1.6, 7.91, 39.97], [4.51, 3.97, 39.97], [3.66, 1.66, 38.89], [2.48, 5.61, 38.9], [1.72, 3.87, 38.38], [4.41, 7.82, 38.39], [5.2, 6.09, 37.87], [0.96, 2.13, 37.86], [1.79, 7.73, 36.79], [4.36, 3.79, 36.8], [1.62, 4.55, 36.52], [4.48, 8.5, 36.53], [3.96, 6.1, 35.29], [2.13, 2.17, 35.32], [1.65, 8.18, 34.86], [4.39, 4.22, 34.86], [4.82, 2.35, 34.4], [1.25, 6.32, 34.32], [1.74, 3.89, 33.14], [4.08, 7.64, 32.78], [1.47, 8.66, 32.94], [4.41, 4.69, 32.93], [4.27, 2.12, 31.63], [1.92, 7.28, 30.0], [1.61, 4.23, 31.19], [4.55, 8.29, 30.97], [4.71, 6.44, 30.18], [1.63, 1.15, 30.18], [1.43, 4.49, 29.14], [4.37, 0.93, 29.19]], "relaxed_positions_A": [[4.16, 8.81, 6.61], [4.36, 2.79, 6.82], [2.6, 10.46, 6.83], [-0.06, 10.71, 7.19], [1.25, 2.45, 7.05], [4.0, 0.8, 7.43], [0.51, 7.66, 7.27], [3.93, 12.67, 7.82], [2.92, 4.25, 8.02], [1.4, 10.67, 7.92], [3.04, 7.55, 8.14], [0.16, 4.46, 8.09], [1.49, 3.54, 8.22], [5.3, 14.54, 8.5], [1.48, 7.85, 8.56], [4.06, 15.57, 8.68], [1.75, 12.05, 8.66], [2.79, 14.56, 8.81], [1.4, 9.43, 8.99], [4.2, 5.78, 9.47], [1.45, 2.93, 9.77], [1.0, 6.94, 9.8], [4.53, 12.32, 9.91], [4.27, 0.71, 10.03], [1.28, 13.65, 10.4], [3.96, 10.02, 10.98], [2.75, 4.85, 11.15], [3.74, 7.36, 11.24], [1.52, 3.78, 11.15], [4.14, 11.61, 11.3], [0.16, 4.64, 11.43], [4.21, 0.27, 11.58], [-0.08, 15.01, 11.93], [2.79, 12.22, 11.96], [3.97, 8.76, 11.97], [2.75, 15.26, 12.01], [1.4, 6.82, 12.13], [-0.04, 11.92, 12.29], [1.87, 2.88, 12.44], [4.5, 1.54, 12.53], [5.34, 8.67, 12.87], [2.75, 8.84, 13.08], [4.08, 3.81, 13.27], [1.36, 0.88, 13.43], [4.07, 13.66, 13.7], [1.35, 10.73, 13.86], [2.68, 5.7, 14.05], [0.09, 5.87, 14.26], [0.93, 13.0, 14.6], [3.55, 11.66, 14.69], [0.04, 2.62, 14.84], [4.02, 7.72, 15.0], [2.58, 15.06, 15.12], [1.45, 5.78, 15.16], [2.63, 2.32, 15.17], [-0.01, 15.32, 15.2], [1.21, 14.27, 15.55], [5.3, 9.88, 15.66], [1.28, 2.92, 15.85], [3.94, 10.74, 15.95], [1.74, 7.15, 15.96], [2.71, 9.69, 16.06], [1.45, 4.51, 16.16], [4.11, 0.99, 16.64], [1.22, 13.83, 17.11], [0.89, 2.11, 17.18], [4.54, 7.59, 17.23], [4.11, 11.64, 17.3], [1.32, 8.71, 17.77], [3.98, 5.18, 18.25], [2.71, 0.0, 18.35], [3.69, 2.54, 18.45], [1.39, 14.73, 18.46], [4.15, 6.77, 18.56], [0.03, 15.59, 18.75], [4.12, 11.21, 18.86], [5.34, 10.16, 19.21], [2.79, 7.38, 19.24], [3.97, 3.91, 19.25], [2.75, 10.42, 19.29], [1.4, 1.97, 19.41], [5.38, 7.08, 19.57], [1.78, 13.81, 19.72], [4.4, 12.47, 19.81], [5.34, 3.82, 20.15], [2.75, 3.99, 20.36], [3.98, 14.75, 20.55], [1.26, 11.81, 20.71], [4.07, 8.82, 20.98], [1.35, 5.88, 21.14], [2.68, 0.85, 21.33], [0.09, 1.02, 21.54], [0.93, 8.15, 21.88], [3.55, 6.81, 21.97], [-0.05, 13.55, 22.12], [4.02, 2.88, 22.28], [2.58, 10.21, 22.4], [1.45, 0.95, 22.43], [2.56, 13.27, 22.4], [-0.0, 10.47, 22.47], [1.22, 9.41, 22.83], [5.28, 5.06, 22.95], [1.21, 13.87, 23.1], [3.91, 5.9, 23.25], [1.69, 2.33, 23.21], [2.68, 4.85, 23.3], [1.37, 15.45, 23.43], [4.05, 11.89, 23.91], [1.21, 8.96, 24.38], [0.9, 13.05, 24.45], [4.42, 2.84, 24.53], [4.03, 6.78, 24.62], [1.24, 3.87, 25.06], [4.09, 0.37, 25.46], [2.56, 10.9, 25.62], [3.66, 13.49, 25.61], [1.32, 9.84, 25.75], [4.09, 1.97, 25.85], [0.09, 10.9, 25.87], [3.91, 6.22, 26.15], [5.17, 5.23, 26.42], [2.64, 2.33, 26.45], [4.01, 14.84, 26.44], [2.45, 5.56, 26.37], [1.5, 12.96, 26.65], [-0.11, 2.27, 26.86], [1.46, 8.89, 27.02], [4.16, 7.33, 27.3], [0.03, 14.77, 27.17], [2.77, 14.93, 27.49], [1.1, 6.83, 27.95], [1.41, 0.94, 27.98], [1.6, 14.26, 50.98], [4.27, 10.28, 50.97], [4.25, 12.68, 49.57], [1.73, 0.86, 49.56], [1.59, 14.71, 49.08], [4.31, 10.75, 49.08], [4.43, 0.93, 48.67], [1.54, 12.77, 48.68], [1.64, 10.32, 47.28], [4.32, 14.25, 47.29], [1.59, 15.14, 47.14], [4.36, 11.2, 47.14], [4.03, 0.81, 45.81], [1.99, 12.65, 45.82], [1.6, 10.77, 45.35], [4.34, 14.71, 45.35], [4.73, 12.83, 44.9], [1.28, 0.99, 44.91], [1.7, 14.38, 43.68], [4.27, 10.44, 43.69], [1.53, 11.2, 43.41], [4.39, 15.15, 43.42], [3.54, 12.84, 42.33], [2.47, 1.01, 42.34], [1.61, 15.06, 41.82], [4.35, 11.11, 41.83], [5.13, 9.38, 41.31], [0.84, 13.32, 41.3], [1.72, 11.02, 40.23], [4.25, 14.98, 40.24], [1.6, -0.04, 39.96], [4.41, 11.8, 39.97], [3.56, 9.49, 38.88], [2.39, 13.44, 38.9], [1.63, 11.7, 38.38], [4.32, 15.65, 38.39], [5.11, 13.92, 37.87], [0.86, 9.96, 37.86], [1.7, 15.56, 36.79], [4.27, 11.62, 36.8], [1.52, 12.38, 36.52], [4.48, 0.55, 36.53], [3.88, 13.94, 35.36], [2.09, 10.02, 35.35], [1.7, 0.26, 34.88], [4.32, 12.09, 34.89], [4.77, 10.24, 34.43], [1.2, 14.18, 34.39], [1.69, 11.65, 33.07], [4.19, 15.48, 33.07], [1.62, 0.78, 32.99], [4.37, 12.6, 32.98], [4.45, 10.16, 31.68], [1.6, 14.01, 31.58], [1.66, 12.09, 31.18], [4.31, 0.22, 31.18], [4.33, 14.12, 30.55], [1.75, 10.2, 30.72], [1.6, 12.48, 29.2], [4.93, 8.99, 29.31], [1.65, 6.37, 50.98], [4.32, 2.39, 50.97], [4.3, 4.79, 49.57], [1.68, 8.75, 49.56], [1.64, 6.82, 49.08], [4.36, 2.86, 49.08], [4.38, 8.82, 48.67], [1.59, 4.88, 48.68], [1.69, 2.43, 47.28], [4.37, 6.36, 47.29], [1.64, 7.25, 47.14], [4.41, 3.31, 47.14], [3.98, 8.7, 45.81], [2.04, 4.76, 45.82], [1.65, 2.88, 45.35], [4.38, 6.82, 45.35], [4.78, 4.94, 44.9], [1.23, 8.88, 44.91], [1.75, 6.49, 43.68], [4.32, 2.55, 43.69], [1.58, 3.31, 43.41], [4.44, 7.26, 43.42], [3.59, 4.95, 42.33], [2.42, 8.9, 42.34], [1.66, 7.17, 41.82], [4.39, 3.22, 41.83], [5.18, 1.49, 41.31], [0.89, 5.43, 41.3], [1.77, 3.13, 40.23], [4.29, 7.09, 40.24], [1.55, 7.85, 39.96], [4.46, 3.91, 39.97], [3.61, 1.6, 38.88], [2.44, 5.55, 38.9], [1.68, 3.81, 38.38], [4.37, 7.76, 38.39], [5.15, 6.03, 37.87], [0.91, 2.07, 37.86], [1.74, 7.67, 36.79], [4.31, 3.73, 36.8], [1.57, 4.49, 36.52], [4.43, 8.44, 36.53], [3.92, 6.05, 35.34], [2.11, 2.11, 35.37], [1.67, 8.16, 34.88], [4.36, 4.19, 34.88], [4.79, 2.33, 34.42], [1.25, 6.33, 34.32], [1.71, 3.84, 33.18], [4.15, 7.61, 32.9], [1.57, 8.71, 33.0], [4.38, 4.69, 32.98], [4.22, 2.09, 31.7], [1.77, 7.27, 30.04], [1.59, 4.21, 31.23], [4.51, 8.28, 31.07], [4.59, 6.46, 30.29], [1.62, 1.16, 30.19], [1.44, 4.5, 29.2], [4.37, 0.87, 29.29]], "largest_force_eV_per_A": 0.036}, "notes_on_the_results": {"warnings": ["The slab of La₂Si₂O₇ carries a field, by which its levels are put 0.20 eV higher at the interface than in its middle. The values are less sure for that.", "Alone, the slab of La₂Si₂O₇ has states deep in its gap, as a face that isn't fully reconstructed does. Its bare levels, the dipole and the work may therefore be far from a real surface's, and so may the line-up where the crystals hardly bond.", "The joined cell has next to no gap in r²SCAN, so the offsets depend on how the states there are filled.", "The joined cell has rearranged, moving an atom of F in XeF₄ by 2.4 Å, and another search could end elsewhere.", "The crystals have begun to react or mix, and the values include that. These atoms have lost at least half of their shortest bonds to their own crystal, and are bonded to the other: 2 F of XeF₄ (from Xe to La).", "Alone, the slab of XeF₄ has rearranged, moving an atom of F by 1.3 Å, much as in the joined cell. Its bare levels are that slab's, and the work is measured against it.", "In the joined cell, through much of the slab of XeF₄, some distances between neighbours have changed by about 0.4 Å beyond any strain, so it may no longer have the structure that is named."]}, "run_times": ["structure search with the learned potential PET-MAD and D3 (252 atoms): 1,356 s on 16 vCPUs (AMD EPYC).", "r²SCAN+rVV10 potentials and edges of a bulk crystal in our DFT code, 2 runs (10 to 44 atoms): 11 s each on 16 vCPUs (AMD EPYC).", "HSE06 band edges of a bulk crystal in our DFT code (44 atoms): 19 s on 60 vCPUs (AMD EPYC).", "HSE06 band edges of a bulk crystal in our DFT code (10 atoms): 10 s on 16 vCPUs (AMD EPYC).", "r²SCAN+rVV10 relaxation of a slab in our DFT code, 3 runs (120 to 252 atoms): 172 to 2,357 s each on 16 vCPUs (AMD EPYC, Intel Xeon).", "r²SCAN+rVV10 single point of a slab in our DFT code, 3 runs (120 to 252 atoms): 65 to 451 s each on 16 vCPUs (AMD EPYC, Intel Xeon)."]}